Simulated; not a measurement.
{"material": "amorphous Si₇₅Al₁₃Ta₁₂ oxide", "family": "silicate, aluminate and oxynitride glasses", "design": {"Al": 13, "Mg": 0, "Sr": 0, "La": 0, "Y": 0, "Sc": 0, "Ta": 12, "Ti": 0, "nitrogen": 0}, "nominal_atomic_percent": {"Si": 25.04, "Al": 4.34, "Ta": 4.01, "O": 66.61}, "method": "One small cell of this glass, which a learned potential quenched from the melt. r²SCAN in the DFT code relaxed the atoms without spin, in a cell whose volume the potential had set, and HSE06 was run on the result. A gap lies between a cell's highest filled and lowest empty levels at Γ, so tail and defect states count. The formation energy is from the elements' crystals and O₂ and N₂ molecules, with no correction. The quench is many orders of magnitude faster than any real melt's, and the glass has no hydrogen or pores, so a deposited film may be denser or lighter. This composition may crystallise or unmix when it is really melted.", "check_against_measurements": "None of these values has been checked against measurements.", "atoms_in_the_cell": {"Al": 5, "O": 55, "Si": 20, "Ta": 3}, "shows_crystalline_order": false, "formation_energy_ev_per_atom": -2.907, "r2scan_gap_ev": 4.063, "hse06_gap_ev": 5.252, "relaxation": {"converged": true, "steps": 6, "energy_change_ev": -0.114, "largest_force_left_ev_per_angstrom": 0.027}, "structure_from_the_learned_potential": {"cubic_cell_side_angstrom": 10.836, "positions_angstrom": {"Al": [[0.359, 5.406, 10.116], [5.985, 6.19, 5.401], [1.691, 10.175, 3.732], [8.238, 1.013, 0.998], [10.627, 6.989, 1.867]], "O": [[9.756, 10.077, 9.513], [1.319, 0.059, 10.639], [5.038, 8.093, 9.672], [6.406, 0.663, 6.049], [5.16, 2.184, 4.199], [0.601, 10.824, 2.416], [8.609, 10.015, 1.02], [6.598, 6.052, 9.108], [8.797, 0.932, 5.13], [7.55, 1.95, 10.574], [8.833, 1.504, 8.374], [8.985, 7.583, 2.145], [7.204, 5.526, 6.464], [5.226, 10.003, 7.783], [7.52, 9.529, 4.698], [2.113, 10.406, 6.664], [6.088, 3.784, 2.192], [2.048, 1.336, 8.509], [3.472, 6.268, 3.007], [0.461, 9.706, 4.86], [3.46, 10.143, 9.571], [10.649, 0.039, 7.209], [6.637, 8.899, 2.264], [8.979, 6.399, 8.113], [0.796, 4.006, 9.154], [7.386, 7.852, 0.022], [0.535, 6.698, 9.021], [2.474, 7.065, 5.362], [2.826, 0.617, 4.251], [3.206, 8.104, 7.791], [0.864, 6.785, 3.219], [2.674, 5.406, 7.409], [2.594, 8.765, 3.286], [7.817, 3.877, 8.545], [7.701, 3.192, 4.288], [0.292, 8.378, 0.818], [8.255, 10.062, 7.199], [3.558, 3.926, 1.438], [10.702, 5.589, 0.845], [10.138, 2.264, 3.331], [7.785, 1.251, 2.632], [4.798, 6.484, 6.568], [4.039, 1.364, 6.837], [1.698, 2.568, 6.408], [5.87, 7.605, 4.371], [3.246, 1.849, 10.64], [0.072, 8.24, 7.02], [4.032, 1.323, 2.116], [1.528, 2.39, 1.82], [5.383, 6.205, 0.675], [5.535, 4.874, 4.225], [10.023, 1.286, 0.884], [0.071, 5.458, 6.722], [6.15, 1.721, 8.4], [5.165, 10.315, 3.806]], "Si": [[10.497, 6.799, 7.668], [5.444, 0.727, 7.324], [9.351, 10.832, 8.13], [6.112, 7.052, 10.255], [6.17, 3.392, 3.787], [3.288, 6.831, 6.752], [8.614, 1.9, 3.846], [2.582, 0.617, 9.829], [4.314, 0.861, 3.661], [2.308, 7.251, 3.72], [4.23, 9.049, 8.657], [7.929, 8.515, 1.404], [7.558, 2.319, 9.003], [0.619, 9.699, 6.436], [3.085, 2.357, 1.319], [2.438, 1.155, 6.951], [7.631, 5.437, 8.001], [6.221, 9.064, 3.824], [0.194, 1.563, 2.169], [7.765, 10.687, 5.77]], "Ta": [[10.616, 10.059, 0.379], [4.745, 5.192, 2.127], [1.294, 4.189, 7.375]]}}, "structure_relaxed_by_dft": {"cubic_cell_side_angstrom": 10.836, "positions_angstrom": {"Al": [[0.378, 5.437, 10.136], [5.989, 6.197, 5.367], [1.685, 10.166, 3.717], [8.233, 1.007, 0.991], [10.588, 6.981, 1.909]], "O": [[9.788, 10.099, 9.504], [1.386, 0.002, 10.693], [5.035, 8.08, 9.692], [6.406, 0.668, 6.048], [5.129, 2.175, 4.208], [0.58, 10.823, 2.41], [8.621, 10.006, 1.008], [6.596, 6.062, 9.083], [8.793, 0.893, 5.107], [7.55, 1.953, 10.572], [8.842, 1.511, 8.367], [8.942, 7.56, 2.174], [7.188, 5.491, 6.435], [5.264, 9.961, 7.772], [7.47, 9.497, 4.717], [2.109, 10.408, 6.631], [6.039, 3.74, 2.19], [1.993, 1.312, 8.534], [3.471, 6.273, 3.004], [0.448, 9.68, 4.835], [3.524, 10.197, 9.56], [10.644, 0.04, 7.177], [6.621, 8.955, 2.237], [8.983, 6.365, 8.069], [0.881, 4.054, 9.169], [7.395, 7.836, 0.029], [0.516, 6.72, 9.026], [2.483, 7.102, 5.371], [2.798, 0.628, 4.218], [3.208, 8.126, 7.81], [0.855, 6.784, 3.24], [2.751, 5.438, 7.398], [2.597, 8.767, 3.277], [7.794, 3.87, 8.54], [7.674, 3.164, 4.296], [0.212, 8.411, 0.867], [8.255, 10.067, 7.199], [3.521, 3.949, 1.452], [10.723, 5.592, 0.865], [10.131, 2.266, 3.345], [7.785, 1.246, 2.624], [4.847, 6.594, 6.561], [4.033, 1.333, 6.907], [1.738, 2.589, 6.45], [5.862, 7.565, 4.273], [3.224, 1.888, 10.638], [0.073, 8.229, 6.991], [4.035, 1.324, 2.101], [1.524, 2.386, 1.83], [5.413, 6.182, 0.681], [5.519, 4.863, 4.2], [10.021, 1.3, 0.888], [0.121, 5.444, 6.73], [6.162, 1.678, 8.416], [5.127, 10.302, 3.813]], "Si": [[10.497, 6.803, 7.664], [5.456, 0.693, 7.337], [9.357, 0.005, 8.119], [6.125, 7.04, 10.265], [6.15, 3.364, 3.781], [3.328, 6.889, 6.739], [8.605, 1.888, 3.847], [2.591, 0.632, 9.849], [4.295, 0.854, 3.652], [2.31, 7.253, 3.72], [4.253, 9.054, 8.67], [7.923, 8.517, 1.412], [7.56, 2.308, 8.999], [0.613, 9.698, 6.404], [3.082, 2.368, 1.334], [2.427, 1.143, 6.982], [7.615, 5.423, 7.974], [6.197, 9.06, 3.798], [0.184, 1.568, 2.183], [7.753, 10.668, 5.764]], "Ta": [[10.615, 10.095, 0.404], [4.75, 5.191, 2.137], [1.369, 4.23, 7.394]]}}, "run_times": ["a learned potential's quench at 7 K/ps in LAMMPS, 4 melts to a run, 4 runs (399 to 401 atoms): 3,500 to 3,933 s each on 4 vCPUs (AMD EPYC).", "a learned potential's quench of 6 small cells in LAMMPS (78 atoms): 215 s on 4 vCPUs (AMD EPYC).", "r²SCAN relaxation, 6 runs (78 to 83 atoms): 43 to 97 s each on 16 vCPUs (AMD EPYC, Intel Xeon).", "r²SCAN single point, 6 runs (78 to 83 atoms): 6 to 18 s each on 16 vCPUs (AMD EPYC, Intel Xeon).", "HSE06 single point, 6 runs (78 to 83 atoms): 14 to 48 s each on 16 vCPUs (AMD EPYC, Intel Xeon)."]}